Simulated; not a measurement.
{"reaction": "Al(NH2)F2 + NH3 → Al(NH2)2F + HF", "what": "Protolysis in the gas: the NH2 of NH3 takes the place of F on Al, and that leaves with its H.", "about": "One reaction of two uncharged molecules in the gas. The first is a precursor for atomic layer or chemical vapour deposition, a fragment of one or the product of its earlier exchanges, and the other a co-reactant, etchant, by-product or radical that it may meet. Such reactions run where doses overlap, and are only analogues of those on a surface. The reaction was listed by rule, so the same pair may react faster in another way, and its molecules may never have been made. Each is taken as a monomer, though some, such as BH3 and many of Al's, dimerise. Formulas show which atoms are joined, and no multiple bonds.", "method": {"program": "PySCF 2.15.1, in Gaussian basis sets with density fitting. Elements beyond Kr have scalar-relativistic core potentials, and lighter ones no relativity.", "search": "The learned potential OrbMol-v2 searched each molecule's shapes, conformers and spins. It sought the path from random guesses with the bonds half made, and by drawing the free molecules together, and followed each saddle down on both sides. Isomers of one complex are taken to interconvert freely.", "structures": "The lowest few forms of each molecule and the lowest path's saddles were relaxed in ωB97X-D3(BJ), in def2-TZVP with def2-SVP on C and H. So were that path's intermediates, and the reactants' complex and the deepest one where the potential binds them by over 34 kJ/mol, in one whole spin. That functional also gave the harmonic vibrations (by finite differences), the dipoles, the Mayer bond orders and the Hirshfeld charges, whose free atoms are spherical, spin-restricted Hartree–Fock ones.", "energies": "Single points on those structures in def2-TZVPD, with no counterpoise correction. ωB97M-V is the main method, and each molecule has the spin that is lowest in it. Open shells are unrestricted, and so is a singlet saddle, pair's complex or molecule with a partly filled d shell, where ωB97X-D3(BJ) finds that lower. Those states were tested for stability only in that functional, from which the others start. The d⁰ molecules of Cr, Ru and Os were tested too, unless a doubt says otherwise, but are taken as open shells only where all four functionals prefer that by 8 kJ/mol or more, since exact exchange favours it. Other singlet molecules are restricted and untested. r²SCAN has no exact exchange, and usually puts barriers too low. Spin–orbit coupling is left out, but for the levels of free O, OH and halogen atoms, which are from separate first-order PBE0 runs in our DFT code.", "CCSD(T)": "On restricted Hartree–Fock orbitals with a frozen core, in def2-TZVPP, plus MP2's change on going to def2-QZVPP. It isn't extrapolated to a complete basis. Transition metals' outer s and p shells, and the d shells of Ga to Br and In to I, are correlated in these valence bases with no counterpoise correction, which overbinds their saddles and complexes (by up to 26 kJ/mol, or 39%, in a few tests in MP2).", "thermal_terms": "Ideal gases at 1 bar, of rigid rotors with unscaled harmonic vibrations, each in one conformer. The entropy of modes under about 100 cm⁻¹ is damped by Grimme's formula. All the methods share these terms.", "rates": "Transition-state theory from the free reactants over each saddle, with Eckart's tunnelling. That is in series with their meeting, as hard spheres 5 Å across, and with the products' parting, by detailed balance with such a meeting (or for a single product, with its falling apart at kT/h). They're forward rates, in the limit of high pressure, with any complex in a steady state. An error of 10 kJ/mol changes one eightfold at 300 °C. The shared entropies' error can be tenfold too, and isn't in the spread."}, "known_errors": ["Against measurements on small molecules, ωB97M-V missed three of our five marks. Its reaction enthalpies are off by 7 kJ/mol on average (8%) in 27 cases with no transition metal, which passed, and by 20 (24%) in 14 with one, which missed. Its 16 rates of abstraction are off threefold on average, which passed. Its 12 other rates are off twentyfold, and their changes between like cases by 106%, which missed. The worst are its only two of transition metals: Ti(NMe2)4 with NH3 is ten million times too slow, for no known reason, and Fe(CO)4 with H2, which changes spin, 20,000 times too fast. Its 20 activation energies are off by 7 kJ/mol (42%), which missed. In that order CCSD(T), which lacks that Ti case, is off by 6%, 16%, elevenfold, eightfold and 21%. Four more cases have no calculated rate. Nearly all the rates are of silanes and germanes, and none is of Mo, W, Ru, Rh or Ir, nor of an exchange between centres, a silylation, an addition to an oxo or a transfer of O.", "In 47 random cases with a rate, most of them small, a separate search from other random starts gave one over ten times higher in 1 (2%), by 300,000 times, and over ten times lower in 2.", "DFT refines only the potential's lowest saddle for a stage, unless that fails. "], "molecules": {"Al(NH2)F2": {"spin": "singlet", "reacting_bonds": ["Al–F 1.65 Å, order 1.11"], "charges_e": ["Al +0.75"], "dipole_D": 2.55, "symmetry_number": 2}, "NH3": {"spin": "singlet", "reacting_bonds": ["H–N 1.01 Å, order 1.00"], "dipole_D": 1.7, "symmetry_number": 3}, "Al(NH2)2F": {"spin": "singlet", "reacting_bonds": ["Al–N 1.76 Å, order 1.21"], "charges_e": ["Al +0.67"], "dipole_D": 2.38, "symmetry_number": 2}, "HF": {"spin": "singlet", "reacting_bonds": ["H–F 0.93 Å, order 0.97"], "dipole_D": 1.9, "symmetry_number": 1}}, "reaction_enthalpy_at_298_K_kJ_mol": {"ωB97M-V": 90.3, "PW6B95-D3(BJ)": 92.2, "PBE0-D3(BJ)": 88.0, "r²SCAN-D4": 94.1, "CCSD(T)": 92.1, "range": "6.1 kJ/mol, 7% of their mean size", "signs": "agree"}, "of_which_zero_point_kJ_mol": -5.6, "reaction_entropy_at_298_K_J_mol_K": -2.9, "ωB97M-V_reaction_free_energy_at_1_bar_kJ_mol": {"100 °C": 91.3, "200 °C": 91.2, "300 °C": 90.8, "400 °C": 90.2}, "paths": [{"whole_spin": "singlet", "tries": 72, "path": "The lowest found. A lower one may exist.", "stages": [{"no_barrier": "On the potential the free products can fall together into the reactants' complex with no barrier. ωB97X-D3(BJ) single points at 19 places on that approach, from +0 to -246 kJ/mol over those molecules in their lowest spins, show none over 4 kJ/mol, though one between two of them wouldn't show, and that functional and basis tend to bind more than ωB97M-V does."}], "lowest_complexes_found": [{"what": "the reactants' complex", "enthalpy_over_the_free_reactants_at_298_K_kJ_mol": {"ωB97M-V": -130.6, "PW6B95-D3(BJ)": -129.7, "PBE0-D3(BJ)": -133.1, "r²SCAN-D4": -134.1, "range": "4.4 kJ/mol, 3% of their mean size", "signs": "agree"}, "entropy_at_298_K_J_mol_K": -130.4, "parting": ["Al–F 1.68 Å, order 1.04", "H–N 1.02 Å, order 0.96"], "forming": ["Al–N 2.02 Å, order 0.56", "H–F 2.68 Å, order 0.00"], "charge_on_the_first_reactants_atoms_e": -0.34}]}], "rates": {"no_saddle": "The methods enter only by the reaction's free energy, so their agreement says nothing of the rate's error.", "°C": [100, 200, 300, 400], "log10_rate_constant_cm3_per_molecule_and_s": {"ωB97M-V": [-22.0, -19.3, -17.4, -16.1], "PW6B95-D3(BJ)": [-22.3, -19.5, -17.6, -16.3], "PBE0-D3(BJ)": [-21.7, -19.0, -17.2, -15.9], "r²SCAN-D4": [-22.6, -19.7, -17.8, -16.4], "CCSD(T)": [-22.3, -19.5, -17.6, -16.3], "range": [0.9, 0.7, 0.6, 0.5]}, "ωB97M-V_log10_chance_per_collision": [-12.8, -10.1, -8.3, -7.0], "ωB97M-V_limited_at_300_°C_by": "the products' parting, so this is only a ceiling, and the need to line up can make the real rate far lower"}, "doubts": ["Some of these results are doubtful; see the notes after them."], "notes_on_the_results": {"doubts": ["At 100 °C and 1 bar a complex's free energy in ωB97M-V is 82 kJ/mol under both the free reactants' and the products'. So once collisions have cooled it the pair can be held there, and the products may come far more slowly than this rate, which counts only free reactants."]}, "run_times": ["search over shapes, conformers and spins, with the learned potential OrbMol-v2, 4 runs (2 to 8 atoms): 12 to 29 s each on 4 vCPUs (AMD EPYC).", "ωB97X-D3(BJ) relaxations and vibrations, and single points in four functionals, in PySCF, 4 runs (2 to 8 atoms): 10 to 184 s each on 4 vCPUs (AMD EPYC).", "search for a reaction's path, with the learned potential OrbMol-v2 (10 atoms): 258 s on 16 vCPUs (AMD EPYC).", "ωB97X-D3(BJ) single points along a path, in PySCF (10 atoms): 47 s on 8 vCPUs (AMD EPYC).", "ωB97X-D3(BJ) relaxation of a complex, its vibrations, and single points in four functionals, in PySCF (10 atoms): 215 s on 8 vCPUs (AMD EPYC).", "CCSD(T) in a triple-zeta basis, and MP2 in that and a quadruple-zeta one, in PySCF, 3 runs (2 to 6 atoms): 4 to 99 s each on 4 vCPUs (AMD EPYC).", "CCSD(T) in a triple-zeta basis, and MP2 in that and a quadruple-zeta one, in PySCF (8 atoms): 90 s on 8 vCPUs (AMD EPYC)."]}